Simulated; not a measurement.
{"film": "amorphous In–Ga–Zn oxide (In:Ga:Zn = 3:1:2)", "defect": "an added H₂ molecule", "series": "H₂ molecules in amorphous In–Ga–Zn oxide (In:Ga:Zn = 3:1:2), from site to site", "method": "Plane-wave PAW DFT in our DFT code, at the one k-point (¼, ¼, ¼) and at the film's own fixed lattice. r²SCAN found the structures, with the middle of a smooth cutoff at 330 eV in the searches and then at 540 eV. HSE06, DD-PBE0 and HISS are single points at those structures, at 510 eV. DD-PBE0 has 1/ε∞ = 0.26 of exact exchange, by the film's calculated ε∞, and HISS is a double range-separated hybrid. An even number of electrons was relaxed without spin, and then tested for a lower magnetic state in r²SCAN, but in the hybrids only at saddles with a narrow gap. \"HSE06, relaxed\" is no single point, but has each structure converged again in HSE06. At each charge DFT relaxed starting structures about the site, and for a full shell that stayed there a learned potential proposed more. The lowest form at the site was taken, which needn't be the lowest in the cell. Where hops were searched, it then settled, step by step, into any lower minimum that it reaches with its electrons kept, either over less than 0.2 eV or, if that minimum is no hop away, by a way no higher than its lowest hop. Values are for the settled form unless they say otherwise. Only intact H₂ was searched, and a split pair may lie lower. Its turning is treated as a harmonic vibration, which is crude in a wide void. A hop moves an O or H by over 1.5 Å to another site, or changes what an H is bonded to. It keeps any trapped electrons at every minimum and saddle on its way, and in r²SCAN has a barrier back of at least 0.15 eV. Its barrier is r²SCAN's highest saddle over the start, with no zero-point energy or correction for images. Where it has several, those within 0.1 eV of that one were tested too, and some lower ones, as where its prefactor is large. Its rate adds the waiting time over any of them that lengthens the wait by a quarter or more in some method. An untested one may still be the slowest. A rate is along that one way, and counts no time in any minimum but the start. A hop's end may fall further. A single hop may be undone, so these aren't the activation energies of diffusion. Climbing-image nudged elastic bands (NEBs) ran towards the likeliest neighbouring minima. A saddle was sought at each hump, and any that converged was relaxed down both sides, until saddles, or NEBs with no hump, joined the two ends, or a few rounds had run. The lowest hops found are given, with each sort of end in turn. Rates are from harmonic transition-state theory with quantum modes and no thermal expansion, times Skodje and Truhlar's tunnelling factor for a parabolic barrier. A prefactor is one saddle's rate divided by exp(−barrier/kT), so it includes the zero-point energy, which the barrier leaves out. Every method's rate has r²SCAN's prefactor, in which any other mode within 15 cm⁻¹ of zero counts as 15. The modes are the whole cell's, at the lower cutoff. Structures and charges are r²SCAN's. In, Ga and Zn count as bonded to O within 2.65, 2.35 and 2.5 Å, and to H within 2.45, 2.2 and 2.25. A bond to O is broken or made if it passes that by 0.15 Å on both sides. Coordinates are in Å from the O, the vacant site, the H or the middle of two H.", "film's_making": "The film is modelled by 7 cubic, periodic and stoichiometric cells of 168 atoms, with no surface and no hydrogen of their own. A learned potential cooled each from a melt, at 10 K/ps from 1,900 to 700 K, at no pressure. 1 more of this film's cells was dropped for beginning to crystallise. r²SCAN relaxed the cells to zero pressure, though a cube keeps a shear stress of about 1 GPa, and aged them: it put a vacancy (neutral, and +2) or a proton at each O, or a hydride beside each metal atom, relaxed, undid that and relaxed again, and kept any form that was over 0.04 eV lower with no O–O or metal–metal bond. A wider search can still find lower ones. A sputtered or ALD film isn't made so, and its structure may differ.", "known_errors": "At 34 sites r²SCAN's search was repeated with twice the effort and another seed. Of their 50 lowest barriers, 37 stayed within 0.05 eV. The rest moved by a median of 24%, and three several-fold, mostly as the defect began in another form. At the full cutoff and with opposite finite differences, 12 hops' r²SCAN prefactors moved by 0.08 of a decade (root mean square; 20%), but the harmonic approximation itself wasn't tested. Converged again in cells eight times as large, in r²SCAN at the lower cutoff, 61 barriers moved by 0.10 eV (root mean square; 12% of their mean), and most where the defect rearranges the film widely. Nine more had saddles whose filled level lay over r²SCAN's conduction edge or within 0.3 eV of it, and at least four of those ionised. Even with their electrons kept at the defect, the nine fell by 25% on average (17% in HSE06 at those structures), and two by over 75%. At the same structures, 31 r²SCAN barriers differed in VASP by 0.05 eV (root mean square; 6%). Against the RPA at the same structures, 36 barriers of defects with H were on average 12% lower in r²SCAN, and 7 to 8% in HSE06 and DD-PBE0, while HISS's scattered by 12%. For 24 of bare vacancies, the root mean square difference was 5% in HSE06 and DD-PBE0, 10% in r²SCAN and 14% in HISS.", "lab_check": "We found no measured barrier or rate that is known to be this defect's, so these values are unchecked. Models of films' anneals and transistors' drift that were built on like calculations have missed their tests against measurements.", "cell": {"atoms": "In36 Ga12 Zn24 O96", "side_Å": 12.97, "film's_density_g/cm³": 6.19}, "site": "cell 1, site 106, an O that was chosen beside its cell's widest void", "charges": [{"charge": "0", "start": {"hydrogen_is": "H₂", "hydrogen": [{"nearest_O_Å": 2.27, "other_H_Å": 0.748, "Bader_charge_e": 0.01}, {"nearest_O_Å": 2.386, "other_H_Å": 0.748, "Bader_charge_e": -0.03}]}, "search": "33 relaxations at neighbouring places, 30 NEBs and 36 saddles", "hops": [{"hop": "from H₂ to one H on metal and a hydroxyl", "saddles_on_the_way": 1, "H_moves_Å": [2.55, 2.1], "film's_change": {"furthest_move": "O by 0.42 Å", "bonds_made": "1 Zn–O"}, "saddle": {"its_unstable_mode_moves_most": "H", "hydrogen": [{"nearest_O_Å": 1.469, "its_metals": "In at 2.42 Å (4 O)", "other_H_Å": 0.837, "Bader_charge_e": 0.28}, {"nearest_O_Å": 2.293, "its_metals": "In at 2.13 Å (4 O), In at 2.41 Å (5 O)", "other_H_Å": 0.837, "Bader_charge_e": -0.3}], "atoms_within_3.5_Å_of_the_moving_H_xyz": "H 0.00 0.00 0.00; H 0.73 -0.22 -0.36; O -1.08 0.47 0.87; In 0.28 0.19 -2.39; In -0.09 -0.55 2.43; O -0.29 -2.26 1.12; O -0.02 2.06 -1.49; In -1.19 2.53 0.32; In 1.32 -2.54 -0.23; O 1.63 -1.50 -2.08; O -2.72 -1.29 -0.73; O 1.76 0.40 2.71; In -3.23 0.05 0.85; O 2.88 -1.68 0.79", "imaginary_wavenumber_cm⁻¹": 451}, "end": {"hydrogen_is": "one H on metal and a hydroxyl", "hydrogen": [{"nearest_O_Å": 0.994, "next_O_Å": 2.5, "between_those_O_Å": 2.85, "nearest_O's_metals": "In at 2.18 Å (5 O), In at 2.22 Å (5 O), In at 2.28 Å (5 O)", "other_H_Å": 1.339, "Bader_charge_e": 0.57}, {"nearest_O_Å": 2.3, "its_metals": "In at 1.83 Å (4 O), In at 2.16 Å (5 O)", "other_H_Å": 1.339, "Bader_charge_e": -0.46}]}, "end_over_the_start_eV": {"r²SCAN": -0.14, "HSE06": -0.24, "DD-PBE0": -0.25, "HISS": -0.25, "HSE06, relaxed": -0.25}, "barrier_eV": {"r²SCAN": 0.4, "HSE06": 0.38, "DD-PBE0": 0.38, "HISS": 0.41, "HSE06, relaxed": 0.38}, "barrier's_range_across_methods": {"eV": 0.02, "percent_of_their_mean": 6}, "zero-point_change_eV": 0.02, "rates": {"100 °C": {"prefactor_THz": 0.92, "log10_of_the_rate_per_second": {"r²SCAN": 6.5, "HSE06": 6.8, "DD-PBE0": 6.8, "HISS": 6.5, "HSE06, relaxed": 6.8}, "range_in_decades": 0.3, "H's_rate_over_D's": 1.6}, "250 °C": {"prefactor_THz": 0.79, "log10_of_the_rate_per_second": {"r²SCAN": 8.0, "HSE06": 8.2, "DD-PBE0": 8.2, "HISS": 8.0, "HSE06, relaxed": 8.2}, "range_in_decades": 0.2, "H's_rate_over_D's": 1.7}, "400 °C": {"prefactor_THz": 0.68, "log10_of_the_rate_per_second": {"r²SCAN": 8.8, "HSE06": 9.0, "DD-PBE0": 9.0, "HISS": 8.8, "HSE06, relaxed": 9.0}, "range_in_decades": 0.2, "H's_rate_over_D's": 1.6}}}, {"hop": "H₂ moves to another place", "saddles_on_the_way": 1, "H_moves_Å": [3.23, 3.3], "film's_change": {"furthest_move": "Zn by 0.10 Å"}, "saddle": {"its_unstable_mode_moves_most": "H", "hydrogen": [{"nearest_O_Å": 1.927, "its_metals": "In at 2.37 Å (6 O)", "other_H_Å": 0.752, "Bader_charge_e": 0.0}, {"nearest_O_Å": 2.002, "other_H_Å": 0.752, "Bader_charge_e": -0.03}], "atoms_within_3.5_Å_of_the_moving_H_xyz": "H 0.00 0.00 0.00; H -0.16 0.48 -0.56; O -0.20 -1.57 1.22; Ga 0.24 -0.31 2.48; O 1.38 1.04 1.88; O -1.51 -1.14 -1.74; In 1.12 2.36 0.10; O 0.13 2.01 -1.69; In -1.71 -2.31 0.03; Zn 0.24 -1.17 -2.72; In 1.53 -2.64 0.64; O 1.23 -2.47 -1.48; O -1.26 0.69 2.95", "imaginary_wavenumber_cm⁻¹": 314}, "end": {"hydrogen_is": "H₂", "hydrogen": [{"nearest_O_Å": 2.437, "other_H_Å": 0.745, "Bader_charge_e": -0.02}, {"nearest_O_Å": 2.374, "other_H_Å": 0.745, "Bader_charge_e": 0.0}]}, "end_over_the_start_eV": {"r²SCAN": 0.17, "HSE06": 0.16, "DD-PBE0": 0.16, "HISS": 0.14, "HSE06, relaxed": 0.17}, "barrier_eV": {"r²SCAN": 0.5, "HSE06": 0.46, "DD-PBE0": 0.46, "HISS": 0.44, "HSE06, relaxed": 0.46}, "barrier's_range_across_methods": {"eV": 0.05, "percent_of_their_mean": 11}, "zero-point_change_eV": 0.04, "rates": {"100 °C": {"prefactor_THz": 0.58, "log10_of_the_rate_per_second": {"r²SCAN": 5.1, "HSE06": 5.5, "DD-PBE0": 5.5, "HISS": 5.8, "HSE06, relaxed": 5.5}, "range_in_decades": 0.7, "H's_rate_over_D's": 1.3}, "250 °C": {"prefactor_THz": 0.68, "log10_of_the_rate_per_second": {"r²SCAN": 7.1, "HSE06": 7.4, "DD-PBE0": 7.4, "HISS": 7.6, "HSE06, relaxed": 7.4}, "range_in_decades": 0.5, "H's_rate_over_D's": 1.3}, "400 °C": {"prefactor_THz": 0.72, "log10_of_the_rate_per_second": {"r²SCAN": 8.1, "HSE06": 8.4, "DD-PBE0": 8.4, "HISS": 8.5, "HSE06, relaxed": 8.4}, "range_in_decades": 0.4, "H's_rate_over_D's": 1.4}}}, {"hop": "from H₂ to one H on metal and a hydroxyl", "saddles_on_the_way": 1, "H_moves_Å": [1.7, 0.74], "film's_change": {"furthest_move": "In by 0.75 Å", "move_over_0.5_Å": "1 In", "bonds_broken": "1 In–O and 1 Ga–O"}, "saddle": {"its_unstable_mode_moves_most": "H", "hydrogen": [{"nearest_O_Å": 1.299, "next_O_Å": 2.57, "between_those_O_Å": 2.92, "nearest_O's_metals": "Ga at 2.11 Å (5 O), In at 2.13 Å (5 O), In at 2.20 Å (6 O)", "other_H_Å": 0.954, "Bader_charge_e": 0.39}, {"nearest_O_Å": 2.249, "its_metals": "In at 2.00 Å (5 O)", "other_H_Å": 0.954, "Bader_charge_e": -0.39}], "atoms_within_3.5_Å_of_the_moving_H_xyz": "H 0.00 0.00 0.00; H 0.63 -0.62 -0.35; O -0.89 0.88 0.34; Ga 0.38 2.53 0.05; O 1.32 1.75 -1.35; O 0.41 -1.96 1.70; In -2.53 0.18 -0.83; In 2.47 -0.36 -1.10; O -1.33 -0.23 -2.59; O -2.40 -1.87 -0.39; In -1.44 1.45 2.39; O 0.40 2.51 1.93; In 0.33 0.99 -3.02; In -1.44 -2.81 1.21", "imaginary_wavenumber_cm⁻¹": 762}, "end": {"hydrogen_is": "one H on metal and a hydroxyl", "hydrogen": [{"nearest_O_Å": 0.978, "next_O_Å": 2.46, "between_those_O_Å": 3.26, "nearest_O's_metals": "In at 2.14 Å (5 O), In at 2.17 Å (6 O)", "other_H_Å": 1.779, "Bader_charge_e": 0.59}, {"nearest_O_Å": 2.428, "its_metals": "In at 1.77 Å (4 O)", "other_H_Å": 1.779, "Bader_charge_e": -0.41}]}, "end_over_the_start_eV": {"r²SCAN": 0.23, "HSE06": 0.1, "DD-PBE0": 0.09, "HISS": 0.03, "HSE06, relaxed": 0.09}, "barrier_eV": {"r²SCAN": 0.57, "HSE06": 0.59, "DD-PBE0": 0.6, "HISS": 0.68, "HSE06, relaxed": 0.59}, "barrier's_range_across_methods": {"eV": 0.11, "percent_of_their_mean": 18}, "zero-point_change_eV": -0.04, "rates": {"100 °C": {"prefactor_THz": 31.0, "log10_of_the_rate_per_second": {"r²SCAN": 5.8, "HSE06": 5.6, "DD-PBE0": 5.4, "HISS": 4.3, "HSE06, relaxed": 5.6}, "range_in_decades": 1.5, "H's_rate_over_D's": 2.7}, "250 °C": {"prefactor_THz": 15.0, "log10_of_the_rate_per_second": {"r²SCAN": 7.7, "HSE06": 7.5, "DD-PBE0": 7.4, "HISS": 6.6, "HSE06, relaxed": 7.5}, "range_in_decades": 1.1, "H's_rate_over_D's": 2.3}, "400 °C": {"prefactor_THz": 9.4, "log10_of_the_rate_per_second": {"r²SCAN": 8.7, "HSE06": 8.6, "DD-PBE0": 8.5, "HISS": 7.9, "HSE06, relaxed": 8.6}, "range_in_decades": 0.8, "H's_rate_over_D's": 2.1}}}]}], "note_on_the_runs": "A run of rough relaxations has up to four, with the time of all and the steps of the longest.", "run_times": ["rough r²SCAN relaxations of a search, in our DFT code, 9 runs (170 atoms): 126 to 559 s each on 8 vCPUs (AMD EPYC).", "rough r²SCAN bands, with their saddles and descents, in our DFT code, 30 runs (170 atoms): 220 to 2,130 s each on 8 vCPUs (AMD EPYC, Intel Xeon).", "r²SCAN saddle search and single point, in our DFT code, 3 runs (170 atoms): 312 to 357 s each on 8 vCPUs (AMD EPYC).", "single points in HSE06, DD-PBE0, HISS, with the search for lower states, in our DFT code, 6 runs (170 atoms): 43 to 70 s each on one H200.", "HSE06 saddle search and single point, in our DFT code, 3 runs (170 atoms): 30 to 35 s each on one H200.", "r²SCAN relaxation and single point, in our DFT code, 3 runs (170 atoms): 196 to 340 s each on 8 vCPUs (AMD EPYC).", "HSE06 relaxation and single point, in our DFT code, 3 runs (170 atoms): 24 to 33 s each on one H200.", "the whole cell's rough r²SCAN force constants, by finite differences, in our DFT code, 4 runs (170 atoms): 167 to 226 s each on one H200."]}